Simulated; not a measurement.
{"formula": "La2AuAl6Si4", "space_group": "R-3m", "property": "orbital make-up of the electronic states", "method": {"name": "r²SCAN, with Löwdin's projections of the states", "program": "our DFT code", "known_error": "In our tests on 61 crystals, our DFT code and VASP agreed within 0.05 eV on a centre and 1 point on a share nine times in ten, but another choice of orbitals often changes a share by 10 to 60% of itself, and typically moves a centre by 0.1 eV, or by 0.3 for an early metal's d and 0.7 for a metal's p."}, "notes": ["Our DFT code projects the states on free atoms' orbitals, made orthogonal by Löwdin's method, and our own script averages over energy, so counts and shares are approximate.", "A shell's centre is the mean energy of the middle 80% of its filled states, over all its element's atoms, and its marks are the means around their 10% and 90% points. Its count includes its share of the bonds, so a formally empty shell has one too.", "Energies are from the Fermi level, and states are counted down to −12 eV, or −17 for La 5d, Al 3p and Si 3p. A shell may have gaps between its marks, so its centre is a mean and needn't be a level. Weight in a distant band can pull a mark far out, and the centre too.", "Densities of states are of both spins, and are converged to about 5%, except beside narrow peaks and in dips. Those at the Fermi level are averaged over about 0.1 eV, so beside a steep edge they take in its tail.", "The rest of the states lies in shells that aren't named, such as most elements' outer s, or in no orbital, as between the atoms. Most metals' empty p shells aren't projected on, so their neighbours' counts and shares take in part of that weight.", "The d shell of La is wide enough to take in part of the neighbours' states, so its weight in the filled states and at the Fermi level can be too high.", "The f shell of La is empty in the free atom, so its count is mixed in from other states, and its weight in the filled states and at the Fermi level depends much on the projection.", "These states are calculated without spin–orbit coupling, which would split Au 5d."], "structure": {"cell": {"a": 4.222, "c": 52.949}, "sites": [["La", "6c", 0, 0, 0.4333], ["Au", "3a", 0, 0, 0], ["Al", "6c", 0, 0, 0.0492], ["Al", "6c", 0, 0, 0.1844], ["Al", "6c", 0, 0, 0.3181], ["Si", "6c", 0, 0, 0.1367], ["Si", "6c", 0, 0, 0.2695]], "relaxed_in": "r²SCAN", "starting_structure": "a guess, made by putting other elements into another crystal's structure, and relaxing or resizing it with learned potentials"}, "values": {"filled_shells": {"La 5d": {"electrons_per_atom": 2.2, "centre_eV": -2.76, "lower_mark_eV": -7.2, "upper_mark_eV": -0.5}, "La 4f": {"electrons_per_atom": 0.2, "centre_eV": -2.0, "lower_mark_eV": -5.1, "upper_mark_eV": -0.3}, "Au 5d": {"electrons_per_atom": 9.5, "centre_eV": -6.76, "lower_mark_eV": -7.6, "upper_mark_eV": -5.4}, "Al 3p": {"electrons_per_atom": 2.0, "centre_eV": -4.45, "lower_mark_eV": -9.2, "upper_mark_eV": -1.3}, "Si 3p": {"electrons_per_atom": 3.1, "centre_eV": -3.18, "lower_mark_eV": -6.0, "upper_mark_eV": -1.4}}, "states_at_the_fermi_level_per_eV_per_atom": 0.27, "mean_states_per_eV_per_atom_in_ranges_from_the_fermi_level": {"−1.5 to 0 eV": 0.24, "−0.3 to 0 eV": 0.23, "0 to 0.3 eV": 0.31, "0 to 1.5 eV": 0.51}, "shares_at_the_fermi_level_percent": {"La 5d": 37, "Al 3p": 22, "Si 3p": 16, "La 4f": 4, "Au 5d": 1, "the rest": 20}, "states_at_the_fermi_level_per_eV_per_atom_of_its_element": {"La 5d": 0.64, "La 4f": 0.077, "Au 5d": 0.027, "Al 3p": 0.13, "Si 3p": 0.14}}, "ground_state": {"method": "r²SCAN", "program": "our DFT code", "energy_above_hull_meV_per_atom": 0, "magnetic_order": "none"}, "notes_on_the_results": {"notes": ["Within 1.5 eV of the Fermi level the density of states, per eV and atom and averaged over about 0.1 eV, is highest (0.83) at +1.40 eV. Within 1.5 eV of the Fermi level it is lowest (0.19) at −0.60 eV."]}, "run_times": {"this_property": ["Our DFT code, r²SCAN single point with density of states (13 atoms, 10×10×10 k-mesh, 18×18×18 k-mesh for the density of states): 54 s on 16 vCPUs (AMD EPYC)."]}}